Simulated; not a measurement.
{"capacitor": "A film of polar (Pca2₁) Hf₀.₅Zr₀.₅O₂ (001), 8 cation planes thick, at the polar bulk's lattice, between W-ended WN(0001) electrodes", "model": "It's a periodic stack at 0 K, which starts as one domain with abrupt, coherent interfaces, though the search may move their outermost anions. One slab of the electrode joins the film's top to the next image's bottom, which shorts the capacitor. The cell's area is 26.4 Å², each plane has 2 of the film's cations, and the electrodes are strained onto it. The alloy is one ordered arrangement, with the same composition in every layer, so its gap can differ from a random alloy's. Unless a change is named, the film starts stoichiometric, with each face ending in half of a plane of O, one for each outermost cation. Polarisation is counted from the cubic fluorite's, with every O kept between its two planes of cations.", "method": "Plane-wave PAW DFT in VASP 6.6.1 at 520 eV, with 6 irreducible k-points, Gaussian smearing of 0.15 eV and no spin. For each face the learned potential PET-MAD proposed structures, from a basin-hopping search of the registry and the outermost atoms' places, at one orientation of the electrode. Where it found several low ones, they were ranked by three DFT steps each, in a film of 6 cation planes whose middle was held as in the bulk. The whole stack's atoms and its third cell vector were then relaxed in r²SCAN+rVV10, with PET-MAD proposing the steps. Every other method is a single point on that structure. A barrier is the distance from the Fermi level to the film's band edge, extrapolated to its outermost cations along the straight line of the electrostatic potential at its middle's atoms, whose slope is the field. In a polar (001) fluorite that line is fitted with a tail from each face, which falls to 31% a plane, so its field is the one that the middle would have without the faces' distortions. r²SCAN+rVV10's edges are those of a crystal that repeats the film's middle, on a Γ-centred mesh and without spin–orbit coupling. Each other method's edges are those, moved by its difference from r²SCAN+rVV10 in the bulk. r²SCAN+rVV10, PBEsol, LDA and RPBE, whose gaps are too small, are each self-consistent in the whole stack, as is TASK, whose gap is wider. The values with HSE06's edges keep r²SCAN+rVV10's potential and Fermi level in the stack. Here HSE06 is also self-consistent in the whole stack, electrode included, on a coarser mesh of 2 irreducible k-points. Its difference from r²SCAN+rVV10 on that mesh is added to r²SCAN+rVV10's values on the usual one. A hybrid isn't reliable in metals, so neither HSE06 value is a reference for the other. As a second code, Quantum ESPRESSO 7.5 repeats PBEsol on the same structure and k-points, with PseudoDojo's norm-conserving pseudopotentials at 84 Ry.", "known_errors": "These ideal interfaces miss our marks against measured ones, which are rough, oxidised and full of defects. Our 52 barriers with HSE06's edges are a mean of 0.6 eV (28%) off, counting three that we couldn't calculate as wholly wrong, and their changes between electrodes 0.47 eV (94%), with 71% of signs right. In GaN the Fermi level always came out too near the valence band, by up to 1.2 eV. In our own tests, HSE06 in the whole stack differed from its edges alone by a mean of 0.15 eV, and by up to 0.7 (25%). An electrode twice as thick moved two stacks' barriers by up to 0.07 eV (3%), and Quantum ESPRESSO matched VASP's PBEsol barriers to a mean of 0.01 eV (under 1%). Faces of nearly the same energy can have very different barriers, and the search can miss a lower one. Between HfO₂, Hf₀.₅Zr₀.₅O₂ and ZrO₂ on one electrode, beyond the usual shift between those films, 30% of the barriers differed by over 0.25 eV (14% of their mean), and the worst by 2.5 eV, which can reverse the change on switching. So such a difference may come from the face that was found, and not from the film or electrode.", "numerical_checks": "The relaxation took 7 DFT points, and left a largest force of 0.046 eV/Å. With the faces' tails fitted, r²SCAN+rVV10's voltage across the film, as the top's barrier less the bottom's, is 0.16 V, where a plain line gives -0.05. A single point with spin, repeated with a tighter tolerance as it hadn't settled, ended with moments of up to 0.22 µB, on W, and an energy 0.009 eV a cell lower. A finer k-mesh moves PBEsol's barriers by up to 0.021 eV (0.5% of its gap), and the voltage across the film from 0.149 to 0.148 V (by 1%). Spin moves r²SCAN+rVV10's barriers by up to 0.055 eV (1.2% of its gap), and the voltage across the film from 0.160 to 0.108 V (by 32%).", "doubts": ["The electrode is strained by up to 7.2%."], "the_film's_bulk": {"lattice": "stress-free", "atoms_in_its_cell": 12, "that_cell's_r²SCAN+rVV10_edges_A": [5.245, 5.035, 5.057], "angles_deg": [90.0, 90.0, 90.0], "gaps_eV": {"r²SCAN+rVV10": 4.59, "PBEsol": 4.03, "LDA": 3.97, "RPBE": 4.14, "TASK": 5.33, "HSE06": 5.75}, "the_polar_phase's_r²SCAN+rVV10_polarisation_across_the_film_uC_per_cm2": 54.7, "its_PBEsol_optical_permittivity": 5.22}, "the_electrodes": {"crystal": "NiAs-type WN", "face": "W-ended WN(0001)", "r²SCAN+rVV10_bulk_a_b_c_A": [2.826, 2.826, 5.783], "principal_strains_to_fit_the_film_percent": [2.9, -7.2], "atomic_planes": 9, "atoms_in_its_first_plane": {"W": 4}}, "outcome_polarised_upwards": "It stays polar, with 101% of the bulk's polarisation across its middle.", "barriers_at_the_bottom_and_top_eV": {"HSE06's edges on r²SCAN+rVV10's line-up": {"for_electrons": [2.49, 2.65], "for_holes": [3.3, 3.14]}, "r²SCAN+rVV10": {"for_electrons": [2.07, 2.23], "for_holes": [2.56, 2.4]}, "PBEsol": {"for_electrons": [1.79, 1.94], "for_holes": [2.27, 2.12]}, "LDA": {"for_electrons": [1.74, 1.88], "for_holes": [2.27, 2.12]}, "RPBE": {"for_electrons": [1.85, 2.02], "for_holes": [2.32, 2.15]}, "TASK": {"for_electrons": [2.45, 2.61], "for_holes": [2.91, 2.75]}, "HSE06 in the whole stack": {"for_electrons": [2.43, 2.64], "for_holes": [3.35, 3.15]}, "PBEsol in Quantum ESPRESSO": {"for_electrons": [1.79, 1.94], "for_holes": [2.28, 2.13]}}, "upward_field_in_the_film_MV_per_cm": {"r²SCAN+rVV10": 0.9, "PBEsol": 0.8, "LDA": 0.8, "RPBE": 0.9, "TASK": 0.9, "HSE06 in the whole stack": 1.2, "PBEsol in Quantum ESPRESSO": 0.8}, "barriers_on_the_coarser_mesh_eV": {"r²SCAN+rVV10": {"for_electrons": [2.03, 2.05], "for_holes": [2.59, 2.57]}, "HSE06": {"for_electrons": [2.4, 2.46], "for_holes": [3.38, 3.32]}}, "notes_on_the_results": {"doubts": ["In this stack, spin moves r²SCAN+rVV10's barriers by up to 0.055 eV (1.2% of its gap), and the voltage across the film from 0.160 to 0.108 V (by 32%)."]}, "run_times": ["search for an interface's structure with the learned potential PET-MAD, 2 runs (60 atoms): 355 to 437 s each on 32 vCPUs (AMD EPYC).", "first relaxation of a capacitor with the learned potential PET-MAD, 5 runs (72 to 84 atoms): 13 to 21 s each on 8 vCPUs (AMD EPYC, Intel Xeon).", "PBEsol single points of a capacitor, and of a crystal that repeats its film's middle, in Quantum ESPRESSO (84 atoms): 1,782 s on 32 vCPUs (AMD EPYC)."]}